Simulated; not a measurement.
{"material": "P6₃/mmc La(0001) on Cmce FeSi₂(110)", "family": "metals on semiconductors and insulators", "design": {"substrate": "FeSi2", "film": "La", "fit": 1}, "method": "One abrupt interface between two stoichiometric slabs in vacuum, at 0 K, with the film strained to the substrate. Indices are on the axes of each space group's standard setting. Each crystal was relaxed beforehand in r²SCAN+rVV10 in VASP. The learned potential PET-MAD ranked its faces and endings, and with D3 chose the arrangement, and but for magnetic metals and some other magnets set the film's thinning and inner displacements and each slab's far face, which DFT holds as they are. r²SCAN+rVV10 in our DFT code (PAW, 480 eV, dipole correction) relaxed up to 6 Å on each side of the interface, and the same atoms of each slab alone, for up to three pairs of endings. The values are those of the pair with the highest work of separation less the cost of its two cuts, which is the potential's less what the bare slabs gain in DFT. Band edges are those of the unstrained bulk crystals in HSE06, plus any spin–orbit shift from r²SCAN in VASP, lined up by the atoms' potentials in each slab's middle, and followed to the interface along any field there.", "check_against_measurements": {"summary": "The barriers were compared with published measurements on 249 pairs, whatever face was measured and with a pair's two barriers related by its measured gap, and were 0.45 eV off for electrons and 0.53 for holes (root mean square), with the largest misses on wide gaps. Their differences between two substrates under one metal beat predicting none, though for electrons only narrowly without the gaps of over 5 eV, but those between two metals on one substrate didn't: they were 0.44 eV off against 0.38, though 70% of those measured at 0.2 eV or more had the right sign. The works were compared with those of 62 pairs, mostly from liquid drops on ceramics or glass and then raised by 28% (the median by which the solid metals' calculated surface energies exceed their liquids' measured surface tensions), and were 0.76 J/m² too high on average, most of all on nitrides, SiC and diamond, and their differences were worse than predicting none (1.04 against 0.54 J/m²). The dipole is unchecked. Where two metals' barriers were calculated to differ by 0.65 eV or more, the measured difference was typically a third of that, so a ranking of metals is the calculation's, and may not hold in real contacts. The 25 electron barriers that were calculated at 0.6 eV or less, with 1.5 eV or more for holes, were 0.5 eV too low on average. About a fifth of the library was added after this comparison: most of its magnets, ordered alloys and semimetals, every crystal of over 24 atoms, and those with Pr, Nd or a noble gas. Eleven electron barriers with those metals, seven of them Cr's, were then 0.77 eV off, or 0.43 without Cr on BN, which was 2.2 eV too low. Three more were stopped unfinished.", "properties": {"electron barrier": {"bar": "missed, with an error in a change of substrate of 0.63 eV, against a bar of 0.40 and 1.31 for predicting no change", "least_change_taken_as_resolved": "0.65 eV"}, "hole barrier": {"bar": "missed, with an error in a change of substrate of 0.80 eV, against a bar of 0.40 and 1.71 for predicting no change", "least_change_taken_as_resolved": "0.8 eV"}}, "failed": {"a barrier's change between two metals on one substrate": "an error of 0.44 eV, against a bar of 0.40 and 0.38 for predicting no change", "work of separation": "an error in a change of 1.04 J/m², against a bar of 0.45 and 0.54 for predicting no change"}}, "known_limit": "Against measurements of liquid metals on crystals with a gap, this method's works of separation did worse than predicting no change. They are those of ideal, clean faces, and can be many times the measured ones, above all on diamond, SiC and nitrides.", "warnings": ["Nothing tests how far the two crystals would react in time, or whether this interface could be grown. Other faces, endings or oxygen contents can give very different values."], "caution": "Some of these results are doubtful; see the notes after them.", "substrate": {"formula": "FeSi2", "space_group": "Cmce", "lattice_lengths_A": [9.8, 7.695, 7.743], "face": "(110)", "cells_in_the_ending": 1, "outer_planes_before_relaxing": "Si₂, FeSi₂ at 0.5 Å, Fe at 0.8 Å, Fe₂Si at 1.4 Å", "on_the_relaxed_bare_face": "each element's outermost atom lies at a depth of 0.0 Å for Si and 0.5 Å for Fe", "hse06_gap_eV": 1.62, "r2scan_rvv10_gap_without_spin_orbit_coupling_eV": 0.97, "spin_orbit_coupling_included": false, "bare_ionisation_energy_eV": 5.37, "bare_electron_affinity_eV": 3.74}, "film": {"formula": "La", "space_group": "P6_3/mmc", "lattice_lengths_A": [3.75, 3.75, 11.956], "face": "(0001)", "cells_in_the_ending": 1, "outer_planes_before_relaxing": "La, La at 3.0 Å", "note": "The lattice lengths are the unstrained crystal's, and the bare levels the strained film's.", "bare_work_function_eV": 3.37}, "fit": "4 cells of La(0001) on 1 of FeSi₂(110), with [1-100] along [1-10], in 48.2 Å² and 112 atoms; the film is strained by +3.2% and −4.1% in the plane and +0.4% along its normal", "values": {"electron_barrier_eV": 1.18, "hole_barrier_eV": 0.45, "work_of_separation_J_per_m2": 3.74, "shortest_distance_across_A": 2.92, "interface_dipole_eV": -1.55}, "standard_errors": {}, "definitions": {"electron_barrier_eV": "The substrate's conduction edge less the Fermi level.", "hole_barrier_eV": "The Fermi level less the substrate's valence edge.", "work_of_separation_J_per_m2": "The energy to part the interface into two relaxed slabs, with the film still strained.", "shortest_distance_across_A": "The shortest distance between an atom of the substrate and one of the film.", "interface_dipole_eV": "How far joining raises the film's levels against the substrate's, from where a common vacuum level puts them."}, "search": ["the learned potential PET-MAD, with D3's dispersion, relaxed 32 placings, and has a work of separation of 3.53 J/m² for this one", "FeSi₂ ends, before relaxing and in one cell of its face, in Si₂, FeSi₂ at 0.5 Å, Fe at 0.8 Å, Fe₂Si at 1.4 Å", "La ends, before relaxing and in one cell of its face, in La, La at 3.0 Å"], "other_endings": [], "bonding": "shortest distance across 2.92 Å (La–Si, the film's atom first); contacts within 1.17 times their covalent radii and 0.7 Å of both atoms' shortest: La–Si 31.1 per nm² at 2.92–3.64 Å, La–Fe 14.5 per nm² at 3.04–3.57 Å", "structure": {"cell_A": [[6.23, 0.0, 0.0], [0.0, 7.743, 0.0], [0.0, 0.0, 48.0]], "symbols": "Si Si Si Si Fe Fe Fe Fe Si Si Si Si Si Si Si Si Fe Fe Fe Fe Si Si Si Si Si Si Si Si Fe Fe Fe Fe Si Si Si Si Si Si Si Si Fe Fe Fe Fe Si Si Si Si Si Si Si Si Fe Fe Fe Fe Si Si Si Si Si Si Si Si Fe Fe Fe Fe Si Si Si Si Si Si Si Si Fe Fe Fe Fe Si Si Si Si Si Si Si Si Fe Fe Fe Fe Si Si Si Si La La La La La La La La La La La La La La La La", "substrate_atoms": 96, "positions_from_the_learned_potential_A": [[4.79, 2.15, 7.28], [1.73, 3.49, 7.32], [2.01, 7.4, 7.48], [5.18, 5.65, 7.6], [0.63, 1.52, 7.87], [4.27, 0.04, 8.0], [3.74, 3.92, 8.34], [1.19, 5.39, 8.46], [2.83, 1.77, 8.6], [6.02, 3.58, 8.78], [0.03, 7.35, 9.01], [3.28, 6.03, 9.13], [0.87, 1.77, 10.14], [4.13, 0.38, 10.25], [4.34, 4.26, 10.52], [1.3, 5.98, 10.67], [2.97, 2.41, 10.84], [0.38, 3.87, 10.99], [6.11, 7.74, 11.36], [3.51, 6.28, 11.51], [5.2, 2.11, 11.63], [2.15, 0.37, 11.78], [2.37, 4.25, 12.08], [5.62, 5.63, 12.16], [3.25, 2.11, 13.16], [0.27, 3.49, 13.25], [0.49, 7.36, 13.54], [3.67, 5.63, 13.69], [5.35, 1.45, 13.83], [2.76, 0.0, 13.97], [2.25, 3.87, 14.37], [5.89, 5.32, 14.52], [1.34, 1.76, 14.65], [4.52, 3.49, 14.81], [4.74, 7.36, 15.09], [1.77, 5.99, 15.19], [5.62, 1.76, 16.18], [2.64, 0.38, 16.28], [2.87, 4.26, 16.56], [6.04, 5.99, 16.72], [1.5, 2.42, 16.85], [5.14, 3.87, 17.0], [4.63, 0.0, 17.4], [2.04, 6.29, 17.54], [3.72, 2.11, 17.67], [0.67, 0.38, 17.83], [0.89, 4.26, 18.12], [4.14, 5.63, 18.21], [1.77, 2.11, 19.21], [5.02, 3.49, 19.3], [5.24, 7.36, 19.59], [2.19, 5.63, 19.75], [3.87, 1.45, 19.88], [1.29, 0.0, 20.02], [0.77, 3.87, 20.42], [4.41, 5.32, 20.57], [6.1, 1.76, 20.7], [3.04, 3.49, 20.86], [3.27, 7.36, 21.14], [0.29, 5.99, 21.24], [4.14, 1.76, 22.23], [1.17, 0.38, 22.33], [1.39, 4.26, 22.62], [4.57, 5.99, 22.77], [0.02, 2.42, 22.9], [3.66, 3.87, 23.05], [3.15, 0.0, 23.45], [0.56, 6.29, 23.59], [2.24, 2.11, 23.73], [5.42, 0.38, 23.88], [5.64, 4.26, 24.17], [2.67, 5.63, 24.27], [0.28, 2.11, 25.25], [3.54, 3.5, 25.34], [3.76, 7.38, 25.63], [0.71, 5.64, 25.78], [2.39, 1.47, 25.92], [6.02, 0.01, 26.06], [5.52, 3.87, 26.45], [2.92, 5.33, 26.58], [4.61, 1.78, 26.76], [1.56, 3.5, 26.88], [1.77, 7.38, 27.15], [5.03, 5.98, 27.24], [2.63, 1.74, 28.25], [5.89, 0.37, 28.36], [6.12, 4.2, 28.63], [3.08, 6.0, 28.76], [4.73, 2.36, 28.97], [2.15, 3.84, 29.05], [1.66, 7.71, 29.42], [5.29, 6.24, 29.54], [0.71, 2.09, 29.77], [3.91, 0.35, 29.91], [4.15, 4.29, 30.1], [1.15, 5.63, 30.17], [5.8, 1.93, 40.72], [3.73, 1.93, 37.94], [2.83, 3.75, 35.16], [2.85, 2.27, 31.87], [5.8, 5.81, 40.72], [3.73, 5.8, 37.94], [2.82, 0.03, 35.05], [3.27, 6.23, 32.23], [2.69, 3.87, 40.72], [0.62, 3.87, 37.94], [6.02, 5.68, 35.14], [6.21, 3.84, 32.11], [2.69, 7.74, 40.72], [0.62, 7.74, 37.94], [5.82, 1.64, 34.78], [6.14, 0.07, 31.93]], "relaxed_positions_A": [[4.79, 2.15, 7.28], [1.73, 3.49, 7.32], [2.01, 7.4, 7.48], [5.18, 5.65, 7.6], [0.63, 1.52, 7.87], [4.27, 0.04, 8.0], [3.74, 3.92, 8.34], [1.19, 5.39, 8.46], [2.83, 1.77, 8.6], [6.02, 3.58, 8.78], [0.03, 7.35, 9.01], [3.28, 6.03, 9.13], [0.87, 1.77, 10.14], [4.13, 0.38, 10.25], [4.34, 4.26, 10.52], [1.3, 5.98, 10.67], [2.97, 2.41, 10.84], [0.38, 3.87, 10.99], [6.11, 7.74, 11.36], [3.51, 6.28, 11.51], [5.2, 2.11, 11.63], [2.15, 0.37, 11.78], [2.37, 4.25, 12.08], [5.62, 5.63, 12.16], [3.25, 2.11, 13.16], [0.27, 3.49, 13.25], [0.49, 7.36, 13.54], [3.67, 5.63, 13.69], [5.35, 1.45, 13.83], [2.76, 0.0, 13.97], [2.25, 3.87, 14.37], [5.89, 5.32, 14.52], [1.34, 1.76, 14.65], [4.52, 3.49, 14.81], [4.74, 7.36, 15.09], [1.77, 5.99, 15.19], [5.62, 1.76, 16.18], [2.64, 0.38, 16.28], [2.87, 4.26, 16.56], [6.04, 5.99, 16.72], [1.5, 2.42, 16.85], [5.14, 3.87, 17.0], [4.63, 0.0, 17.4], [2.04, 6.29, 17.54], [3.72, 2.11, 17.67], [0.67, 0.38, 17.83], [0.89, 4.26, 18.12], [4.14, 5.63, 18.21], [1.77, 2.11, 19.21], [5.02, 3.49, 19.3], [5.24, 7.36, 19.59], [2.19, 5.63, 19.75], [3.87, 1.45, 19.88], [1.29, 0.0, 20.02], [0.77, 3.87, 20.42], [4.41, 5.32, 20.57], [6.1, 1.76, 20.7], [3.04, 3.49, 20.86], [3.27, 7.36, 21.14], [0.29, 5.99, 21.24], [4.14, 1.76, 22.23], [1.17, 0.38, 22.33], [1.39, 4.26, 22.62], [4.57, 5.99, 22.77], [0.02, 2.42, 22.9], [3.66, 3.87, 23.05], [3.15, 0.0, 23.45], [0.56, 6.29, 23.59], [2.24, 2.11, 23.73], [5.42, 0.38, 23.88], [5.64, 4.26, 24.17], [2.67, 5.63, 24.27], [0.28, 2.12, 25.26], [3.54, 3.48, 25.35], [3.76, 7.37, 25.64], [0.72, 5.63, 25.8], [2.39, 1.46, 25.94], [6.04, 0.01, 26.07], [5.52, 3.87, 26.48], [2.94, 5.32, 26.61], [4.61, 1.76, 26.78], [1.57, 3.49, 26.92], [1.78, 7.37, 27.18], [5.04, 5.98, 27.28], [2.64, 1.74, 28.31], [5.91, 0.39, 28.4], [6.14, 4.2, 28.66], [3.07, 6.0, 28.8], [4.74, 2.37, 29.01], [2.17, 3.86, 29.13], [1.67, 7.73, 29.46], [5.29, 6.26, 29.58], [0.72, 2.1, 29.84], [3.93, 0.34, 29.94], [4.18, 4.3, 30.11], [1.13, 5.65, 30.17], [5.26, 2.17, 41.12], [3.2, 2.17, 38.34], [4.04, 4.14, 35.4], [2.93, 2.28, 31.89], [5.26, 6.04, 41.12], [3.2, 6.04, 38.34], [4.05, 0.39, 35.34], [3.18, 6.19, 32.21], [2.15, 4.1, 41.12], [0.08, 4.1, 38.34], [7.14, 5.93, 35.36], [6.19, 3.9, 32.2], [2.15, 7.97, 41.12], [0.08, 7.97, 38.34], [7.18, 2.0, 35.41], [6.16, 0.11, 32.02]], "largest_force_eV_per_A": 0.062}, "notes_on_the_results": {"warnings": ["The slab of FeSi₂ carries a field, by which its levels are put 0.17 eV lower at the interface than in its middle. The values are less sure for that.", "Alone, the slab of FeSi₂ has states deep in its gap, as a face that isn't fully reconstructed does. Its bare levels, the dipole and the work may therefore be far from a real surface's, and so may the line-up where the crystals hardly bond.", "Alone, the slab of La has rearranged, moving an atom of La by 1.5 Å. Its bare levels are that slab's, and the work is measured against it."]}, "run_times": ["structure search with the learned potential PET-MAD and D3 (112 atoms): 223 s on 16 vCPUs (AMD EPYC).", "r²SCAN+rVV10 potentials and edges of a bulk crystal in our DFT code (24 atoms): 9 s on 16 vCPUs (AMD EPYC).", "HSE06 band edges of a bulk crystal in our DFT code (24 atoms): 19 s on 16 vCPUs (AMD EPYC).", "r²SCAN+rVV10 relaxation of a slab in our DFT code, 4 runs (96 to 112 atoms): 159 to 1,040 s each on 16 vCPUs (AMD EPYC).", "r²SCAN+rVV10 single point of a slab in our DFT code, 2 runs (96 to 112 atoms): 132 to 301 s each on 16 vCPUs (AMD EPYC).", "r²SCAN+rVV10 relaxation of a slab in our DFT code (16 atoms): 425 s on 16 vCPUs (AMD EPYC).", "r²SCAN+rVV10 single point of a slab in our DFT code (16 atoms): 60 s on 16 vCPUs (AMD EPYC)."]}